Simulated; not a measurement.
{"series": "A film of monoclinic (P2₁/c) HfO₂ (001), 8 cation planes thick, at the polar bulk's lattice, between two like electrodes", "what_changes": "both electrodes", "about": "These values are gathered from the members' own records, and the series may have further members that aren't given here. A pair of members is compared in the methods that have both. The methods disagree on it if two put it in opposite orders, each by more than any stated margin, and it's otherwise too close to tell if one is within that margin. Signs are counted likewise. A percentage is null where the mean size is within the margin. Agreement between methods doesn't show that they're right.", "quantities": [{"quantity": "the mean of the two faces' electron barriers, with HSE06's band edges, in eV", "methods_and_checks": ["Each is a shorted, periodic stack at 0 K, relaxed in r²SCAN+rVV10 in VASP from one domain, with interfaces that the learned potential PET-MAD proposed. The other methods are single points on that structure. The electrodes are strained onto the film, by amounts and in cells that can differ between members. An alloy is one ordered arrangement. A stack with an electrode of pure Fe, Co or Ni has collinear spin, and any other has no spin, even if it's magnetic. A barrier is the distance from the Fermi level to the film's band edge, extrapolated to its outermost cations along the straight line of the electrostatic potential at its middle's atoms, whose slope is the field. In a polar (001) fluorite that line is fitted with a tail from each face, which falls to 31% a plane, so its field is the one that the middle would have without the faces' distortions. The values with HSE06's edges are r²SCAN+rVV10's, moved by HSE06's shift of the edge in the film's bulk, so for one bulk their changes are r²SCAN+rVV10's own. These ideal interfaces miss our marks against measured ones, which are rough, oxidised and full of defects. Our 52 barriers with HSE06's edges are a mean of 0.6 eV (28%) off, counting three that we couldn't calculate as wholly wrong, and their changes between electrodes 0.47 eV (94%), with 71% of signs right. In GaN the Fermi level always came out too near the valence band, by up to 1.2 eV. In our own tests, HSE06 in the whole stack differed from its edges alone by a mean of 0.15 eV, and by up to 0.7 (25%). An electrode twice as thick moved two stacks' barriers by up to 0.07 eV (3%), and Quantum ESPRESSO matched VASP's PBEsol barriers to a mean of 0.01 eV (under 1%). Faces of nearly the same energy can have very different barriers, and the search can miss a lower one. Between HfO₂, Hf₀.₅Zr₀.₅O₂ and ZrO₂ on one electrode, beyond the usual shift between those films, 30% of the barriers differed by over 0.25 eV (14% of their mean), and the worst by 2.5 eV, which can reverse the change on switching. So such a difference may come from the face that was found, and not from the film or electrode."], "members": [{"member": "Ir(110)", "note": "Its cell has 79 Å², with an electrode strained by up to 4%.", "HSE06's edges on r²SCAN+rVV10's line-up": 2.54}, {"member": "Mo(110)", "note": "Its cell has 79 Å², with an electrode strained by up to 2%.", "HSE06's edges on r²SCAN+rVV10's line-up": 1.74}, {"member": "N-ended TiN(111)", "note": "Its cell has 79 Å², with an electrode strained by up to 1%. The film is reconstructed at a face, which can move a barrier by several tenths of an eV. It has doubts on a distorted electrode.", "HSE06's edges on r²SCAN+rVV10's line-up": 2.38}, {"member": "Ni(001)", "note": "Its cell has 52 Å², with an electrode strained by up to 4%.", "HSE06's edges on r²SCAN+rVV10's line-up": 1.82}, {"member": "O-ended IrO₂(100)", "note": "Its cell has 79 Å², with an electrode strained by up to 5%. The film is reconstructed at a face, which can move a barrier by several tenths of an eV. It has doubts on spin.", "HSE06's edges on r²SCAN+rVV10's line-up": 3.12}, {"member": "O-ended RuO₂(100)", "note": "Its cell has 79 Å², with an electrode strained by up to 4%. The film is reconstructed at a face, which can move a barrier by several tenths of an eV. It has doubts on spin.", "HSE06's edges on r²SCAN+rVV10's line-up": 3.47}, {"member": "Pt(110)", "note": "Its cell has 79 Å², with an electrode strained by up to 6%. It has doubts on a distorted electrode.", "HSE06's edges on r²SCAN+rVV10's line-up": 2.64}, {"member": "Rh(110)", "note": "Its cell has 79 Å², with an electrode strained by up to 3%.", "HSE06's edges on r²SCAN+rVV10's line-up": 2.12}, {"member": "Ru(0001)", "note": "Its cell has 79 Å², with an electrode strained by up to 6%.", "HSE06's edges on r²SCAN+rVV10's line-up": 1.86}, {"member": "RuAl(110)", "note": "Its cell has 79 Å², with an electrode strained by up to 3%.", "HSE06's edges on r²SCAN+rVV10's line-up": 1.95}, {"member": "Si-ended CoSi₂(001)", "note": "Its cell has 26 Å², with an electrode strained by up to 6%.", "HSE06's edges on r²SCAN+rVV10's line-up": 1.25}, {"member": "Ta-ended TaN(111)", "note": "Its cell has 79 Å², with an electrode strained by up to 3%. The film is reconstructed at a face, which can move a barrier by several tenths of an eV. It has doubts on a distorted electrode.", "HSE06's edges on r²SCAN+rVV10's line-up": 1.08}, {"member": "Ti-ended TiN(111)", "note": "Its cell has 79 Å², with an electrode strained by up to 1%. The film is reconstructed at a face, which can move a barrier by several tenths of an eV. It has doubts on spin.", "HSE06's edges on r²SCAN+rVV10's line-up": 0.98}, {"member": "W(110)", "note": "Its cell has 79 Å², with an electrode strained by up to 2%. The film is reconstructed at a face, which can move a barrier by several tenths of an eV. It has doubts on the k-mesh.", "HSE06's edges on r²SCAN+rVV10's line-up": 1.75}]}, {"quantity": "the mean of the two faces' electron barriers, in eV", "methods_and_checks": ["Each is a shorted, periodic stack at 0 K, relaxed in r²SCAN+rVV10 in VASP from one domain, with interfaces that the learned potential PET-MAD proposed. The other methods are single points on that structure. The electrodes are strained onto the film, by amounts and in cells that can differ between members. An alloy is one ordered arrangement. A stack with an electrode of pure Fe, Co or Ni has collinear spin, and any other has no spin, even if it's magnetic. A barrier is the distance from the Fermi level to the film's band edge, extrapolated to its outermost cations along the straight line of the electrostatic potential at its middle's atoms, whose slope is the field. In a polar (001) fluorite that line is fitted with a tail from each face, which falls to 31% a plane, so its field is the one that the middle would have without the faces' distortions. These ideal interfaces miss our marks against measured ones, which are rough, oxidised and full of defects. Our 52 barriers with HSE06's edges are a mean of 0.6 eV (28%) off, counting three that we couldn't calculate as wholly wrong, and their changes between electrodes 0.47 eV (94%), with 71% of signs right. In GaN the Fermi level always came out too near the valence band, by up to 1.2 eV. In our own tests, HSE06 in the whole stack differed from its edges alone by a mean of 0.15 eV, and by up to 0.7 (25%). An electrode twice as thick moved two stacks' barriers by up to 0.07 eV (3%), and Quantum ESPRESSO matched VASP's PBEsol barriers to a mean of 0.01 eV (under 1%). Faces of nearly the same energy can have very different barriers, and the search can miss a lower one. Between HfO₂, Hf₀.₅Zr₀.₅O₂ and ZrO₂ on one electrode, beyond the usual shift between those films, 30% of the barriers differed by over 0.25 eV (14% of their mean), and the worst by 2.5 eV, which can reverse the change on switching. So such a difference may come from the face that was found, and not from the film or electrode."], "members": [{"member": "Ir(110)", "note": "Its cell has 79 Å², with an electrode strained by up to 4%.", "r²SCAN+rVV10": 2.14, "PBEsol": 1.8, "LDA": 1.75, "RPBE": 1.95, "TASK": 2.66}, {"member": "Mo(110)", "note": "Its cell has 79 Å², with an electrode strained by up to 2%.", "r²SCAN+rVV10": 1.34, "PBEsol": 1.08, "LDA": 1.0, "RPBE": 1.2, "TASK": 1.75}, {"member": "N-ended TiN(111)", "note": "Its cell has 79 Å², with an electrode strained by up to 1%. The film is reconstructed at a face, which can move a barrier by several tenths of an eV. It has doubts on a distorted electrode.", "r²SCAN+rVV10": 1.98, "PBEsol": 1.71, "LDA": 1.65, "RPBE": 1.82, "TASK": 2.46}, {"member": "Ni(001)", "note": "Its cell has 52 Å², with an electrode strained by up to 4%.", "r²SCAN+rVV10": 1.42, "PBEsol": 1.25, "LDA": 1.19, "RPBE": 1.34}, {"member": "O-ended IrO₂(100)", "note": "Its cell has 79 Å², with an electrode strained by up to 5%. The film is reconstructed at a face, which can move a barrier by several tenths of an eV. It has doubts on spin.", "r²SCAN+rVV10": 2.72, "PBEsol": 2.25, "LDA": 2.17, "RPBE": 2.42, "TASK": 3.37}, {"member": "O-ended RuO₂(100)", "note": "Its cell has 79 Å², with an electrode strained by up to 4%. The film is reconstructed at a face, which can move a barrier by several tenths of an eV. It has doubts on spin.", "r²SCAN+rVV10": 3.07, "PBEsol": 2.59, "LDA": 2.52, "RPBE": 2.78, "TASK": 3.7}, {"member": "Pt(110)", "note": "Its cell has 79 Å², with an electrode strained by up to 6%. It has doubts on a distorted electrode.", "r²SCAN+rVV10": 2.24, "PBEsol": 1.93, "LDA": 1.85, "RPBE": 2.06, "TASK": 2.8}, {"member": "Rh(110)", "note": "Its cell has 79 Å², with an electrode strained by up to 3%.", "r²SCAN+rVV10": 1.72, "PBEsol": 1.43, "LDA": 1.38, "RPBE": 1.58, "TASK": 2.17}, {"member": "Ru(0001)", "note": "Its cell has 79 Å², with an electrode strained by up to 6%.", "r²SCAN+rVV10": 1.46, "PBEsol": 1.19, "LDA": 1.11, "RPBE": 1.32, "TASK": 1.89}, {"member": "RuAl(110)", "note": "Its cell has 79 Å², with an electrode strained by up to 3%.", "r²SCAN+rVV10": 1.55, "PBEsol": 1.29, "LDA": 1.2, "RPBE": 1.42, "TASK": 1.99}, {"member": "Si-ended CoSi₂(001)", "note": "Its cell has 26 Å², with an electrode strained by up to 6%.", "r²SCAN+rVV10": 0.85, "PBEsol": 0.63, "LDA": 0.53, "RPBE": 0.76, "TASK": 1.29}, {"member": "Ta-ended TaN(111)", "note": "Its cell has 79 Å², with an electrode strained by up to 3%. The film is reconstructed at a face, which can move a barrier by several tenths of an eV. It has doubts on a distorted electrode.", "r²SCAN+rVV10": 0.68, "PBEsol": 0.49, "LDA": 0.43, "RPBE": 0.6, "TASK": 1.03}, {"member": "Ti-ended TiN(111)", "note": "Its cell has 79 Å², with an electrode strained by up to 1%. The film is reconstructed at a face, which can move a barrier by several tenths of an eV. It has doubts on spin.", "r²SCAN+rVV10": 0.58, "PBEsol": 0.42, "LDA": 0.37, "RPBE": 0.51, "TASK": 0.89}, {"member": "W(110)", "note": "Its cell has 79 Å², with an electrode strained by up to 2%. The film is reconstructed at a face, which can move a barrier by several tenths of an eV. It has doubts on the k-mesh.", "r²SCAN+rVV10": 1.35, "PBEsol": 1.04, "LDA": 1.0, "RPBE": 1.2, "TASK": 1.78}], "agreement": {"margin": 0.05, "all methods": {"on_each_member's_sign": {"agree": 14, "disagree": 0}, "on_each_pair's_order": {"agree": 88, "disagree": 0, "too_close_to_tell": 3}}, "PBEsol against r²SCAN+rVV10": {"on_each_member's_sign": {"agree": 14, "disagree": 0}, "on_each_pair's_order": {"agree": 88, "disagree": 0, "too_close_to_tell": 3}, "mean_difference": -0.286, "mean_absolute_difference_as_percent_of_the_mean_size": 17.3, "mean_absolute_difference_in_changes_between_members_as_percent_of_their_mean_size": 12.7}, "LDA against r²SCAN+rVV10": {"on_each_member's_sign": {"agree": 14, "disagree": 0}, "on_each_pair's_order": {"agree": 88, "disagree": 0, "too_close_to_tell": 3}, "mean_difference": -0.354, "mean_absolute_difference_as_percent_of_the_mean_size": 21.4, "mean_absolute_difference_in_changes_between_members_as_percent_of_their_mean_size": 12.8}, "RPBE against r²SCAN+rVV10": {"on_each_member's_sign": {"agree": 14, "disagree": 0}, "on_each_pair's_order": {"agree": 89, "disagree": 0, "too_close_to_tell": 2}, "mean_difference": -0.153, "mean_absolute_difference_as_percent_of_the_mean_size": 9.3, "mean_absolute_difference_in_changes_between_members_as_percent_of_their_mean_size": 9.2}, "TASK against r²SCAN+rVV10": {"on_each_member's_sign": {"agree": 13, "disagree": 0}, "on_each_pair's_order": {"agree": 77, "disagree": 0, "too_close_to_tell": 1}, "mean_difference": 0.469, "mean_absolute_difference_as_percent_of_the_mean_size": 28.1, "mean_absolute_difference_in_changes_between_members_as_percent_of_their_mean_size": 12.8}}}, {"quantity": "the energy over the polar capacitor's, in meV per formula unit", "methods_and_checks": ["Each is a shorted, periodic stack at 0 K, relaxed in r²SCAN+rVV10 in VASP from one domain, with interfaces that the learned potential PET-MAD proposed. The other methods are single points on that structure. The electrodes are strained onto the film, by amounts and in cells that can differ between members. An alloy is one ordered arrangement. A stack with an electrode of pure Fe, Co or Ni has collinear spin, and any other has no spin, even if it's magnetic. These energies have no measured values to be checked against. Faces of nearly the same energy can have very different barriers, and the search can miss a lower one. Between HfO₂, Hf₀.₅Zr₀.₅O₂ and ZrO₂ on one electrode, beyond the usual shift between those films, 30% of the barriers differed by over 0.25 eV (14% of their mean), and the worst by 2.5 eV, which can reverse the change on switching. So such a difference may come from the face that was found, and not from the film or electrode."], "members": [{"member": "Ir(110)", "note": "Its cell has 79 Å², with an electrode strained by up to 4%.", "r²SCAN+rVV10": -31.99, "PBEsol": -43.9, "LDA": -31.42, "RPBE": -87.78}, {"member": "Mo(110)", "note": "Its cell has 79 Å², with an electrode strained by up to 2%.", "r²SCAN+rVV10": -14.43, "PBEsol": -25.6, "LDA": -14.13, "RPBE": -69.8}, {"member": "N-ended TiN(111)", "note": "Its cell has 79 Å², with an electrode strained by up to 1%. The film is reconstructed at a face, which can move a barrier by several tenths of an eV. It has doubts on a distorted electrode.", "r²SCAN+rVV10": 12.49, "PBEsol": -9.84, "LDA": 31.34, "RPBE": -126.43}, {"member": "Ni(001)", "note": "Its cell has 52 Å², with an electrode strained by up to 4%.", "r²SCAN+rVV10": -47.97, "PBEsol": -68.25, "LDA": -54.53, "RPBE": -120.44}, {"member": "O-ended IrO₂(100)", "note": "Its cell has 79 Å², with an electrode strained by up to 5%. The film is reconstructed at a face, which can move a barrier by several tenths of an eV. It has doubts on spin.", "r²SCAN+rVV10": -0.17, "PBEsol": -9.56, "LDA": 2.99, "RPBE": -38.25}, {"member": "O-ended RuO₂(100)", "note": "Its cell has 79 Å², with an electrode strained by up to 4%. The film is reconstructed at a face, which can move a barrier by several tenths of an eV. It has doubts on spin.", "r²SCAN+rVV10": 2.22, "PBEsol": -10.29, "LDA": 4.47, "RPBE": -44.73}, {"member": "Pt(110)", "note": "Its cell has 79 Å², with an electrode strained by up to 6%. It has doubts on a distorted electrode.", "r²SCAN+rVV10": -28.98, "PBEsol": -42.54, "LDA": -27.99, "RPBE": -96.72}, {"member": "Rh(110)", "note": "Its cell has 79 Å², with an electrode strained by up to 3%.", "r²SCAN+rVV10": -38.36, "PBEsol": -52.62, "LDA": -37.92, "RPBE": -104.18}, {"member": "Ru(0001)", "note": "Its cell has 79 Å², with an electrode strained by up to 6%.", "r²SCAN+rVV10": -22.45, "PBEsol": -39.27, "LDA": -28.89, "RPBE": -82.73}, {"member": "RuAl(110)", "note": "Its cell has 79 Å², with an electrode strained by up to 3%.", "r²SCAN+rVV10": -36.49, "PBEsol": -48.88, "LDA": -36.41, "RPBE": -93.34}, {"member": "Si-ended CoSi₂(001)", "note": "Its cell has 26 Å², with an electrode strained by up to 6%.", "r²SCAN+rVV10": -15.07, "PBEsol": -34.5, "LDA": -21.75, "RPBE": -75.56}, {"member": "Ta-ended TaN(111)", "note": "Its cell has 79 Å², with an electrode strained by up to 3%. The film is reconstructed at a face, which can move a barrier by several tenths of an eV. It has doubts on a distorted electrode.", "r²SCAN+rVV10": 2.79, "PBEsol": -16.97, "LDA": -21.28, "RPBE": -10.38}, {"member": "Ti-ended TiN(111)", "note": "Its cell has 79 Å², with an electrode strained by up to 1%. The film is reconstructed at a face, which can move a barrier by several tenths of an eV. It has doubts on spin.", "r²SCAN+rVV10": 3.25, "PBEsol": -14.71, "LDA": -2.88, "RPBE": -52.42}, {"member": "W(110)", "note": "Its cell has 79 Å², with an electrode strained by up to 2%. The film is reconstructed at a face, which can move a barrier by several tenths of an eV. It has doubts on the k-mesh.", "r²SCAN+rVV10": 0.72, "PBEsol": -11.67, "LDA": -0.09, "RPBE": -56.26}], "agreement": {"margin": 3.0, "all methods": {"on_each_member's_sign": {"agree": 8, "disagree": 3, "too_close_to_tell": 3}, "on_each_pair's_order": {"agree": 60, "disagree": 22, "too_close_to_tell": 9}}, "PBEsol against r²SCAN+rVV10": {"on_each_member's_sign": {"agree": 8, "disagree": 2, "too_close_to_tell": 4}, "on_each_pair's_order": {"agree": 75, "disagree": 1, "too_close_to_tell": 15}, "mean_difference": -15.3, "mean_absolute_difference_as_percent_of_the_mean_size": 83.2, "mean_absolute_difference_in_changes_between_members_as_percent_of_their_mean_size": 20.9}, "LDA against r²SCAN+rVV10": {"on_each_member's_sign": {"agree": 9, "disagree": 0, "too_close_to_tell": 5}, "on_each_pair's_order": {"agree": 75, "disagree": 2, "too_close_to_tell": 14}, "mean_difference": -1.72, "mean_absolute_difference_as_percent_of_the_mean_size": 30.0, "mean_absolute_difference_in_changes_between_members_as_percent_of_their_mean_size": 40.7}, "RPBE against r²SCAN+rVV10": {"on_each_member's_sign": {"agree": 8, "disagree": 2, "too_close_to_tell": 4}, "on_each_pair's_order": {"agree": 64, "disagree": 16, "too_close_to_tell": 11}, "mean_difference": -60.3, "mean_absolute_difference_as_percent_of_the_mean_size": 328.1, "mean_absolute_difference_in_changes_between_members_as_percent_of_their_mean_size": 112.6}}}]}